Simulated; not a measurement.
{"material": "amorphous Ge₃₅Sb₁₂S₅₃", "family": "chalcogenide glasses", "design": {"Ge": 35, "As": 0, "Sb": 12, "Si": 0, "Ga": 0, "chalcogens": {"S": 100}}, "nominal_atomic_percent": {"Ge": 35, "Sb": 12, "S": 53.0}, "method": "One small cell of this glass, which a learned potential quenched from the melt. r²SCAN-D3 in the DFT code relaxed the atoms without spin, in a cell whose volume the potential had set, and HSE06 was run on the result. A gap lies between a cell's highest filled and lowest empty levels at Γ. The gap without tail states leaves about four orbitals per hundred atoms out of each band. The formation energy is from the elements' crystals, with no correction. The quench is many orders of magnitude faster than any real melt's, and the glass has no hydrogen or pores, so a deposited film may be denser or lighter. This composition may crystallise or unmix when it is really melted. In tests r²SCAN-D3 lowered the potential's resting cells by 20 to 75 meV/atom, so the potential's structures are approximate.", "check_against_measurements": "None of these values has been checked against measurements.", "atoms_in_the_cell": {"Ge": 29, "S": 44, "Sb": 10}, "shows_crystalline_order": false, "formation_energy_ev_per_atom": -0.19, "r2scan_gap_ev": 0.932, "r2scan_gap_without_tail_states_ev": 1.639, "hse06_gap_ev": 1.271, "hse06_gap_without_tail_states_ev": 2.084, "relaxation": {"converged": true, "steps": 11, "energy_change_ev": -1.501, "largest_force_left_ev_per_angstrom": 0.045}, "structure_from_the_learned_potential": {"cubic_cell_side_angstrom": 12.955, "positions_angstrom": {"Ge": [[0.146, 10.543, 9.992], [9.569, 9.454, 1.59], [4.592, 6.079, 5.815], [4.953, 7.044, 9.798], [10.5, 7.891, 4.173], [4.745, 12.165, 7.237], [2.498, 12.28, 2.018], [6.879, 1.947, 7.3], [5.107, 10.244, 5.728], [3.596, 2.228, 6.181], [1.477, 5.483, 10.174], [10.887, 4.258, 10.83], [1.173, 4.816, 0.343], [6.994, 5.807, 0.757], [12.368, 4.946, 3.373], [6.809, 5.382, 7.01], [0.443, 1.137, 8.991], [12.559, 2.281, 11.156], [4.66, 6.912, 0.28], [2.273, 12.409, 7.947], [7.536, 4.789, 9.402], [12.784, 3.651, 6.432], [0.187, 12.024, 0.122], [8.209, 1.321, 0.296], [7.246, 10.27, 4.435], [6.289, 12.624, 9.199], [10.589, 1.158, 3.058], [7.912, 12.235, 3.074], [2.356, 6.303, 6.977]], "S": [[12.662, 10.041, 12.116], [10.316, 5.528, 3.985], [11.489, 8.502, 2.13], [11.984, 1.816, 7.353], [4.231, 4.043, 4.702], [8.855, 0.686, 4.538], [4.278, 5.331, 11.431], [4.832, 8.634, 11.574], [1.801, 4.115, 7.45], [5.03, 12.752, 11.091], [1.588, 2.987, 12.031], [9.279, 2.628, 1.879], [11.7, 0.719, 12.604], [12.076, 4.581, 1.196], [8.168, 8.526, 3.132], [2.784, 4.704, 1.874], [5.397, 8.792, 7.419], [6.994, 5.42, 2.965], [12.188, 9.107, 8.545], [8.051, 6.665, 10.507], [2.341, 12.558, 12.751], [5.57, 0.708, 5.642], [0.954, 6.452, 3.88], [6.493, 0.312, 1.66], [4.014, 10.681, 2.432], [1.079, 11.481, 6.258], [8.965, 8.836, 12.524], [8.17, 6.963, 6.134], [0.358, 11.682, 2.35], [9.322, 3.423, 9.354], [0.139, 3.053, 4.291], [2.302, 10.814, 9.604], [2.534, 7.316, 9.02], [4.602, 7.427, 3.963], [7.775, 3.646, 5.918], [9.663, 11.712, 1.667], [1.124, 6.703, 12.163], [4.907, 2.983, 7.986], [11.997, 5.781, 9.455], [2.905, 1.287, 3.015], [11.848, 12.311, 9.298], [7.59, 10.933, 10.022], [8.54, 10.534, 6.242], [7.019, 3.584, 12.952]], "Sb": [[6.238, 3.141, 3.357], [3.06, 9.314, 4.281], [11.126, 5.638, 7.009], [4.076, 2.64, 1.322], [6.299, 10.899, 12.124], [0.119, 7.556, 5.946], [9.434, 6.37, 12.551], [7.848, 8.734, 7.788], [5.725, 3.359, 10.843], [11.74, 11.015, 7.025]]}}, "structure_relaxed_by_dft": {"cubic_cell_side_angstrom": 12.955, "positions_angstrom": {"Ge": [[0.185, 10.569, 9.836], [9.356, 9.494, 1.682], [4.647, 5.985, 5.846], [4.871, 7.125, 9.789], [10.423, 7.948, 4.246], [5.027, 12.343, 7.483], [2.421, 12.104, 1.999], [7.133, 1.914, 7.093], [5.048, 10.369, 5.961], [3.618, 2.254, 6.307], [1.603, 5.346, 10.173], [10.824, 4.429, 10.789], [1.203, 4.642, 0.308], [6.674, 5.726, 0.773], [12.333, 5.034, 3.284], [6.891, 5.362, 6.979], [0.495, 1.158, 8.899], [12.512, 2.26, 11.057], [4.295, 6.757, 0.283], [2.429, 12.617, 7.921], [7.501, 4.755, 9.427], [12.829, 3.705, 6.387], [0.211, 11.913, 0.038], [8.185, 1.36, 0.364], [7.238, 10.495, 4.677], [6.629, 0.036, 9.645], [10.846, 1.204, 2.932], [8.048, 12.416, 3.32], [2.415, 6.243, 7.003]], "S": [[12.62, 10.001, 11.899], [10.345, 5.55, 4.119], [11.163, 8.328, 2.048], [12.076, 1.782, 7.207], [4.033, 4.035, 4.732], [9.282, 0.67, 4.687], [4.207, 5.247, 11.297], [4.518, 8.656, 11.539], [1.866, 4.032, 7.435], [5.026, 12.728, 11.278], [1.562, 2.864, 11.946], [9.409, 2.605, 1.836], [11.704, 0.547, 12.407], [12.101, 4.472, 1.159], [8.033, 8.716, 3.382], [2.872, 4.554, 1.771], [5.411, 8.741, 7.485], [6.978, 5.291, 2.942], [12.202, 9.229, 8.31], [7.867, 6.679, 10.515], [2.357, 12.411, 12.741], [5.551, 0.729, 5.659], [0.839, 6.646, 3.627], [6.576, 0.337, 1.907], [3.952, 10.495, 2.42], [1.33, 11.685, 6.139], [8.666, 8.936, 12.624], [8.214, 7.047, 6.212], [0.289, 11.414, 2.237], [9.364, 3.538, 9.207], [0.0, 3.103, 4.23], [2.313, 11.045, 9.609], [2.51, 7.313, 8.999], [4.669, 7.369, 4.019], [7.85, 3.759, 5.796], [9.599, 11.697, 1.767], [1.227, 6.552, 12.169], [5.08, 3.073, 7.948], [12.131, 5.796, 9.383], [2.832, 1.052, 3.063], [11.898, 12.349, 9.078], [7.561, 10.908, 10.135], [8.545, 10.683, 6.509], [7.03, 3.576, 12.808]], "Sb": [[6.031, 3.081, 3.393], [3.144, 9.273, 4.423], [11.185, 5.675, 6.988], [4.024, 2.402, 1.331], [6.118, 10.676, 12.084], [0.296, 7.505, 5.903], [9.075, 6.451, 12.697], [7.863, 8.797, 7.931], [5.652, 3.268, 10.729], [11.976, 11.222, 6.776]]}}, "run_times": ["a learned potential's quench at 0.5 K/ps in LAMMPS, 4 melts to a run, 4 runs (400 atoms): 7,122 to 7,160 s each on 4 vCPUs (AMD EPYC).", "a learned potential's quench of 6 small cells in LAMMPS (81 atoms): 266 s on 4 vCPUs (AMD EPYC).", "r²SCAN-D3 relaxation, 6 runs (80 to 83 atoms): 101 to 202 s each on 16 vCPUs (AMD EPYC).", "r²SCAN-D3 single point, 6 runs (80 to 83 atoms): 11 to 12 s each on 16 vCPUs (AMD EPYC).", "HSE06 single point, 6 runs (80 to 83 atoms): 23 to 33 s each on 16 vCPUs (AMD EPYC)."]}